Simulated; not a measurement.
{"property": "energy of a planar fault", "host": "AlSb", "host_structure": "zinc-blende", "fault": "antiphase boundary on (1 1 2)", "series": ["The antiphase boundary on (1 1 2) in zinc-blende crystals", "Planar faults in zinc-blende AlSb"], "definition": "The energy is the excess over the perfect crystal, for each unit of the fault's area. The two elements change places across the boundary, so that as built like atoms bond, as many of each. The cell's two boundaries aren't equivalent, and the energy is their mean.", "method": "r²SCAN, with plane waves and PAW, in a periodic cell of 96 atoms with no vacuum, and two boundaries in its 61 Å. The learned potential PET-MAD relaxed 4 shaken starts, and 4 in cells doubled in the plane. r²SCAN relaxed the ideal structure, the potential's lowest and a shake of the best, with the atoms and the cell's third vector free. No atom was added or removed. The plane waves faded out smoothly about a cutoff of 300 eV, with Gaussian smearing of 0.01 eV, and energies are taken to zero width. It was relaxed on 6×3×1 k-points, and its energy is on 11×5×1. The DFT code's search for lower electronic states ran on each final structure, and included magnetic ones. HSE06, PBEsol and LDA repeated it as single points on r²SCAN's structures, at 300, 300 and 300 eV. The structures were scaled by 0.997 for PBEsol and 0.989 for LDA, which brings the pure host to that functional's own volume. HSE06 took the coarser mesh, and its energies add r²SCAN's change from that to the finer one. There is no spin–orbit coupling, and no vibration or temperature. Neighbours are listed out to 3.26 Å, or to 1.22 times the nearest one's distance if that is more.", "known_errors": "Boundaries of this sort haven't been checked against measurements. Cells half as long again moved 14 faults' energies by 1.2 mJ/m² (0.5%) on average, and at most by 9 (2.5%). A search with about three times the starts changed none of 19 boundaries drawn at random.", "doubts": ["Some of these results are doubtful; see the notes after them."], "fault_energy_mJ_per_m2": {"r2SCAN": 603, "HSE06": 593, "PBEsol": 530, "LDA": 555}, "agreement": "The methods agree on the sign. They span 73, or 13% of their mean size.", "at_the_fault_r2SCAN": {"energy_for_each_cell_of_the_plane_meV": 1758.6, "area_of_that_cell_ang2": 46.74, "on_the_coarser_mesh_mJ_per_m2": 603, "expansion_along_the_normal_ang": 0.057, "nearest_inequivalent_atoms": [{"element": "Al", "height_ang": -3.18, "neighbours_ang": "1 Sb at 2.649, 1 Sb at 2.675, 2 Sb at 2.689"}, {"element": "Sb", "height_ang": -3.15, "neighbours_ang": "1 Al at 2.649, 2 Al at 2.665, 1 Al at 2.697"}, {"element": "Sb", "height_ang": -1.97, "neighbours_ang": "1 Al at 2.674, 2 Al at 2.689, 1 Sb at 2.835"}, {"element": "Sb", "height_ang": -1.96, "neighbours_ang": "1 Al at 2.653, 2 Al at 2.682, 1 Al at 2.696"}, {"element": "Al", "height_ang": -1.88, "neighbours_ang": "3 Sb at 2.674, 1 Sb at 2.679"}, {"element": "Al", "height_ang": -1.87, "neighbours_ang": "1 Al at 2.556, 2 Sb at 2.686, 1 Sb at 2.696"}, {"element": "Sb", "height_ang": -0.75, "neighbours_ang": "1 Al at 2.730, 1 Al at 2.737, 2 Sb at 2.852"}, {"element": "Sb", "height_ang": -0.72, "neighbours_ang": "2 Al at 2.674, 1 Al at 2.722, 1 Sb at 2.835"}, {"element": "Al", "height_ang": -0.55, "neighbours_ang": "1 Al at 2.556, 2 Sb at 2.682, 1 Sb at 2.737"}, {"element": "Al", "height_ang": -0.53, "neighbours_ang": "2 Al at 2.523, 1 Sb at 2.697, 1 Sb at 2.722"}]}, "starts_on_the_coarser_mesh_r2SCAN": [{"start": "the ideal structure", "atoms": 96, "energy_mJ_per_m2": 603, "sideways_move_from_the_ideal_ang": 0.19, "ended": "as the one given"}, {"start": "the potential's lowest", "atoms": 96, "energy_mJ_per_m2": 603, "sideways_move_from_the_ideal_ang": 0.19}, {"start": "a shake of the best", "atoms": 96, "energy_mJ_per_m2": 603, "sideways_move_from_the_ideal_ang": 0.19}], "perfect_crystal_r2SCAN": {"space_group": "F-43m (216)", "unstrained_cell_to_which_the_indices_refer": {"a_ang": 6.178, "b_ang": 6.178, "c_ang": 6.178, "alpha": 90.0, "beta": 90.0, "gamma": 90.0}, "bulk_modulus_at_fixed_shape_and_sites_GPa": 56, "unstrained_gap_eV": 1.5, "atoms": [{"element": "Al", "neighbours_ang": "4 Sb at 2.675", "bader_charge_e": 1.84}, {"element": "Sb", "neighbours_ang": "4 Al at 2.675", "bader_charge_e": -1.84}]}, "structure_r2SCAN": {"space_group": "P2_1/m (11)", "cell_ang": [[4.368, 0.0, 0.0], [0.0, 10.7, 0.0], [0.0, 0.036, 60.645]], "atoms_ang": ["Al 2.184 7.032 0.567", "Sb 2.184 4.357 0.548", "Al 0.000 3.465 1.813", "Sb 0.000 0.790 1.811", "Al 2.184 -0.102 3.077", "Sb 2.184 7.923 3.085", "Al 0.000 7.030 4.351", "Sb 0.000 4.356 4.330", "Al 2.184 3.465 5.594", "Sb 2.184 0.789 5.593", "Al 0.000 -0.101 6.859", "Sb 0.000 7.924 6.872", "Al 2.184 7.022 8.134", "Sb 2.184 4.351 8.110", "Al 0.000 3.467 9.379", "Sb 0.000 0.790 9.373", "Al 2.184 -0.085 10.648", "Sb 2.184 7.934 10.662", "Al 0.000 6.964 11.871", "Sb 0.000 4.316 11.902", "Al 2.184 3.499 13.235", "Sb 2.184 0.804 13.147", "Al 0.000 0.129 14.550", "Sb 0.000 8.099 14.354", "Sb 2.184 7.042 15.854", "Al 2.184 4.312 15.658", "Sb 0.000 3.637 17.061", "Al 0.000 0.942 16.974", "Sb 2.184 0.124 18.306", "Al 2.184 8.177 18.337", "Sb 0.000 7.207 19.546", "Al 0.000 4.525 19.560", "Sb 2.184 3.651 20.835", "Al 2.184 0.973 20.829", "Sb 0.000 0.090 22.098", "Al 0.000 8.119 22.074", "Sb 2.184 7.217 23.336", "Al 2.184 4.541 23.349", "Sb 0.000 3.652 24.616", "Al 0.000 0.976 24.615", "Sb 2.184 0.085 25.879", "Al 2.184 8.111 25.857", "Sb 0.000 7.218 27.123", "Al 0.000 4.543 27.132", "Sb 2.184 3.650 28.397", "Al 2.184 0.975 28.395", "Sb 0.000 0.083 29.660", "Al 0.000 8.109 29.642", "Sb 2.184 7.217 30.906", "Al 2.184 4.542 30.914", "Sb 0.000 3.649 32.180", "Al 0.000 0.974 32.178", "Sb 2.184 0.082 33.444", "Al 2.184 8.108 33.423", "Sb 0.000 7.217 34.686", "Al 0.000 4.542 34.697", "Sb 2.184 3.648 35.964", "Al 2.184 0.973 35.963", "Sb 0.000 0.081 37.230", "Al 0.000 8.105 37.202", "Sb 2.184 7.220 38.464", "Al 2.184 4.549 38.478", "Sb 0.000 3.647 39.750", "Al 0.000 0.972 39.751", "Sb 2.184 0.070 41.014", "Al 2.184 8.083 40.989", "Sb 0.000 7.264 42.278", "Al 0.000 4.615 42.243", "Sb 2.184 3.624 43.460", "Al 2.184 0.951 43.544", "Sb 0.000 -0.060 44.709", "Al 0.000 7.925 44.893", "Al 2.184 7.252 45.960", "Sb 2.184 4.536 46.144", "Al 0.000 3.525 47.309", "Sb 0.000 0.852 47.393", "Al 2.184 -0.139 48.610", "Sb 2.184 7.913 48.575", "Al 0.000 7.094 49.864", "Sb 0.000 4.407 49.839", "Al 2.184 3.505 51.102", "Sb 2.184 0.829 51.103", "Al 0.000 -0.072 52.375", "Sb 0.000 7.957 52.389", "Al 2.184 7.072 53.651", "Sb 2.184 4.395 53.623", "Al 0.000 3.503 54.890", "Sb 0.000 0.829 54.889", "Al 2.184 -0.066 56.156", "Sb 2.184 7.960 56.167", "Al 0.000 7.069 57.430", "Sb 0.000 4.394 57.409", "Al 2.184 3.502 58.675", "Sb 2.184 0.827 58.673", "Al 0.000 -0.065 59.939", "Sb 0.000 7.960 59.947"]}, "notes_on_the_results": {"doubts": ["The two unlike boundaries charge each other, so that in r²SCAN an electron's potential energy changes by about 0.5 eV from one to the other. So the energy depends on their spacing, and no band edges are given, as the cell's aren't a lone boundary's."]}, "run_times": ["r²SCAN relaxation of the perfect crystal, in the DFT code (2 atoms): 8 s on 8 vCPUs (AMD EPYC).", "a search of a boundary's structures on the learned potential PET-MAD (96 atoms): 51 s on 16 vCPUs (AMD EPYC).", "r²SCAN relaxation of a fault, with single points of it and of the perfect crystal, in the DFT code (96 atoms): 4,588 s on 16 vCPUs (Intel Xeon).", "HSE06 single points on r²SCAN's structures, in the DFT code (96 atoms): 1,411 s on 32 vCPUs (AMD EPYC).", "PBEsol search for the perfect crystal's volume, in the DFT code (2 atoms): 4 s on 8 vCPUs (AMD EPYC).", "PBEsol single points on r²SCAN's structures, in the DFT code, 2 runs (96 atoms): 115 to 546 s each on 16 vCPUs (AMD EPYC, Intel Xeon).", "LDA search for the perfect crystal's volume, in the DFT code (2 atoms): 4 s on 8 vCPUs (AMD EPYC).", "LDA single points on r²SCAN's structures, in the DFT code, 2 runs (96 atoms): 196 to 341 s each on 16 vCPUs (AMD EPYC, Intel Xeon 6975P-C).", "TASK single points on r²SCAN's structures, in the DFT code, 2 runs (96 atoms): 717 to 1,473 s each on 16 vCPUs (AMD EPYC)."]}